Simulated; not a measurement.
{"subject": "Segregation of F to the Σ5 (210)[001] symmetric tilt boundary of Rh (fcc)", "series": ["Guests at the Σ5 (210)[001] symmetric tilt boundary of Rh (fcc), in which the guest changes", "F at the grain boundaries of Rh (fcc), in which the boundary changes", "F at the Σ5 (210)[001] symmetric tilt boundary of fcc metals, in which the host changes"], "method": "Plane-wave PAW r²SCAN, at a cutoff of 570 eV, with no spin–orbit coupling, zero-point energy or entropy. The periodic cell has 150 sites and one guest for every 0.81 nm² of the boundary, 8.5 Å from its images. Its size is fixed, and its second boundary, whose atoms are held, is 13.1 Å away. The learned potential PET-MAD proposed forms at the boundary from 62 starts. r²SCAN relaxed 7 of those forms, mostly the likeliest to be lowest. The perfect crystal, in a cell of 108 sites, was searched likewise. The starts had the guest both on sites and in holes, and an atom that it replaces goes to the perfect crystal. A guest beside a vacancy wasn't tried, and a large one may lie lower there. Relaxations ran to 0.015 eV/Å, looser than the program's default, on 5 k-points with a Gaussian smearing of 0.25 eV. Each energy is a single point on 25 k-points, at a smearing of 0.15 eV, with a search for lower electronic states, extrapolated to no smearing. In those the program solves a few k-points and interpolates to the rest, which isn't its default, and the search's trials take a coarser mesh. The other cells' meshes are about as dense. The other methods are such single points on r²SCAN's lowest structures, scaled to their own volume of Rh: PBEsol (510 eV, lengths × 0.9943) and RPBE (510 eV, lengths × 1.0142). Neighbours are an element's atoms up to 1.25 times as far as its nearest. A segregation energy is a form's energy less that of the guest's lowest form in the perfect crystal, so a negative one means that the boundary binds it. Whether the guest would dissolve or precipitate isn't tested.", "known_errors": "In our tests on 14 cases in metals, twice the area moved the lowest segregation energy by 0.04 eV on average (6% of the mean size, and at most 0.20 eV), and the change in the work of separation by 0.05 eV on average (5% of the mean size, and at most 0.39 eV). Harder searches on other potentials found a form over 0.05 eV lower, in the bulk or at the boundary, in none of 40 random cases, and on the faces in 1 of 40.", "lab_check": "This sort missed its lab check, of segregation energies in metals. Differences between guests' enthalpies in one metal were off by 0.43 eV, or 139% of their measured size. The median of three of our higher-energy boundaries stood for a polycrystal. Ours is the lowest site's energy at 0 K, while a measurement is made hot, and averages over many sites.", "clean_boundary": {"method": "r²SCAN", "crystal": "fcc", "sigma": 5, "disorientation_deg": 36.87, "energy_J_m2": 1.457, "excess_volume_A": 0.38, "work_of_separation_J_m2": 4.15, "roomiest_hole_radius_A": 2.2, "roomiest_hole_radius_in_the_bulk_A": 1.9, "repeat_in_coincidence_cells": 1, "found_by": "A search of 1,798 trials on interatomic potentials, ranked by the learned PET-MAD, varied the grains' slide, the boundary's number of atoms and its repeat, at the crystal's composition. r²SCAN relaxed the lowest candidates, and this is the lowest of those that ended soundly, or the simplest that ties with it."}, "in_the_perfect_crystal": [{"form": "in place of Rh", "r²SCAN": {"site_without_the_guest": {"neighbours": "12 Rh at a mean 2.69 Å", "Voronoi_volume_A3": 13.7}, "guest_off_that_site_A": 0.56, "guest_to_neighbours_A": {"Rh": [2.29, 2.31, 2.31, 2.75, 2.75, 2.76, 2.76, 2.77, 2.77]}, "guest_Voronoi_volume_A3": 13.7, "largest_move_of_the_host_A": 0.06, "guest_Bader_charge_e": -0.68}}, {"form": "interstitial", "r²SCAN": {"nearest_site_of_the_clean_cell_A": 1.64, "guest_to_neighbours_A": {"Rh": [1.99, 1.99, 1.99, 1.99]}, "guest_Voronoi_volume_A3": 11.0, "largest_move_of_the_host_A": 0.34, "guest_Bader_charge_e": -0.65, "above_the_lowest_eV": 1.42}}], "at_the_boundary": [{"form": "interstitial, on the plane", "such_places_per_nm2": 12.38, "r²SCAN": {"nearest_site_of_the_clean_cell_A": 1.82, "guest_to_neighbours_A": {"Rh": [2.14, 2.14, 2.21, 2.35, 2.38]}, "guest_Voronoi_volume_A3": 12.3, "largest_move_of_the_host_A": 0.4, "guest_Bader_charge_e": -0.7, "segregation_energy_eV": -1.38}}, {"form": "in place of Rh, 0.9 Å from the plane", "such_places_per_nm2": 6.19, "r²SCAN": {"site_without_the_guest": {"neighbours": "10 Rh at a mean 2.64 Å", "Voronoi_volume_A3": 14.3}, "guest_off_that_site_A": 0.79, "guest_to_neighbours_A": {"Rh": [2.09, 2.22, 2.43, 2.48]}, "guest_Voronoi_volume_A3": 14.5, "largest_move_of_the_host_A": 0.2, "guest_Bader_charge_e": -0.69, "segregation_energy_eV": -1.3}}, {"form": "in place of Rh, 1.0 Å from the plane", "such_places_per_nm2": 6.19, "r²SCAN": {"site_without_the_guest": {"neighbours": "10 Rh at a mean 2.65 Å", "Voronoi_volume_A3": 14.4}, "guest_off_that_site_A": 0.74, "guest_to_neighbours_A": {"Rh": [2.1, 2.22, 2.43, 2.58]}, "guest_Voronoi_volume_A3": 14.6, "largest_move_of_the_host_A": 0.21, "guest_Bader_charge_e": -0.69, "segregation_energy_eV": -1.29}}, {"form": "in place of Rh, 1.0 Å from the plane", "such_places_per_nm2": 6.19, "r²SCAN": {"site_without_the_guest": {"neighbours": "11 Rh at a mean 2.70 Å", "Voronoi_volume_A3": 15.0}, "guest_off_that_site_A": 0.98, "guest_to_neighbours_A": {"Rh": [2.16, 2.27, 2.68]}, "guest_Voronoi_volume_A3": 15.6, "largest_move_of_the_host_A": 0.16, "guest_Bader_charge_e": -0.69, "segregation_energy_eV": -0.95}}, {"form": "near a site of Rh, whose atom it has pushed into a hole, 2.5 Å from the plane", "such_places_per_nm2": 6.19, "r²SCAN": {"site_without_the_guest": {"neighbours": "11 Rh at a mean 2.71 Å", "Voronoi_volume_A3": 15.0}, "guest_off_that_site_A": 0.68, "guest_to_neighbours_A": {"Rh": [2.1, 2.23, 2.42, 2.42, 2.61]}, "guest_Voronoi_volume_A3": 12.4, "largest_move_of_the_host_but_for_the_pushed_atom_A": 0.22, "guest_Bader_charge_e": -0.69, "segregation_energy_eV": -0.62}}], "lowest_form": {"segregation_energy_eV": {"r²SCAN": -1.38, "PBEsol": -1.39, "RPBE": -1.18}, "agreement": "The methods agree on the sign. In r²SCAN, PBEsol and RPBE the boundary binds the guest. They span 0.21 eV, or 15% of the largest."}, "cohesion": {"method": "The cell is parted at the weakest cut that was found for the clean boundary (others may be as weak) by 13 Å of vacuum, with a dipole correction, and relaxed. The change in the work of separation is the guest's energy on the faces less that in its lowest form at the boundary (Rice and Wang's measure), so a positive one strengthens it and a negative one embrittles it. This is ideal brittle parting, with no plasticity, and it matters only as far as the guest gathers there. r²SCAN relaxed 5 of the potential's forms on the faces.", "lab_check": "This sort passed its lab check, of the sign of a guest's effect on cohesion in metals. Most of those measurements are loose, and the size of the change is unchecked.", "doubts": ["Some of these results are doubtful; see the notes after them."], "with_the_guest_in_its_lowest_form_on_or_just_under_either_face": {"form": "1.2 Å beyond the outermost plane of a face, with one Rh site left empty 2.8 Å away", "r²SCAN": {"site_without_the_guest": {"neighbours": "6 Rh at a mean 2.62 Å"}, "guest_off_that_site_A": 2.84, "guest_to_neighbours_A": {"Rh": [2.08, 2.12]}, "largest_move_of_the_host_A": 0.06, "guest_Bader_charge_e": -0.64, "change_in_work_function_eV": 0.43, "segregation_energy_eV": -4.17}, "change_in_work_of_separation_eV_per_guest": {"r²SCAN": -2.8, "PBEsol": -3.07, "RPBE": -2.95}, "at_this_coverage": {"r²SCAN": {"J_m2": -0.56, "percent_of_the_clean_work": -13.4}}, "agreement": "The methods agree on the sign. In r²SCAN, PBEsol and RPBE it lowers the work of separation of the boundary. They span 0.27 eV, or 9% of the largest."}, "with_the_guest_left_where_that_cut_finds_it": {"form": "added, 1.2 Å beyond the outermost plane of a face", "r²SCAN": {"guest_to_neighbours_A": {"Rh": [2.17, 2.17, 2.68]}, "largest_move_of_the_host_A": 0.11, "guest_Bader_charge_e": -0.67, "change_in_work_function_eV": 0.36, "segregation_energy_eV": -4.16}, "change_in_work_of_separation_eV_per_guest": {"r²SCAN": -2.78, "PBEsol": -2.99, "RPBE": -2.85}, "at_this_coverage": {"r²SCAN": {"J_m2": -0.55, "percent_of_the_clean_work": -13.3}}, "agreement": "The methods agree on the sign. In r²SCAN, PBEsol and RPBE it lowers the work of this parting, which isn't the easiest. They span 0.21 eV, or 7% of the largest."}, "notes_on_the_results": {"doubts": ["In r²SCAN, on the faces, the cell without the guest is magnetic, which may be an artefact."]}}, "structure": {"about": "The lowest form at the boundary, relaxed in r²SCAN, in Å, from the guest outwards. The boundary is normal to z.", "cell": [[9.502, -4.249, 0.0], [0.0, 8.498, 0.0], [0.0, 0.0, 26.248]], "atoms": "F 0.00 0.00 0.00; Rh -0.63 0.39 2.01; Rh -0.64 0.44 -2.00; Rh 1.55 1.57 0.00; Rh 1.45 -1.41 -1.20; Rh 1.44 -1.46 1.22; Rh -2.54 1.30 0.01; Rh -2.48 -1.30 -1.18; Rh -2.47 -1.36 1.20; Rh -0.55 -3.07 0.02; Rh -0.56 2.90 1.20; Rh -0.56 2.94 -1.19; Rh -0.55 -2.15 -2.72; Rh -0.55 -2.20 2.73; Rh 1.36 2.07 2.75; Rh 1.36 2.11 -2.74; Rh 3.25 0.38 1.84; Rh 3.26 0.42 -1.84; Rh 1.36 -0.41 -3.62; Rh 1.36 -0.46 3.63; Rh -2.47 2.10 2.78; Rh -2.47 2.15 -2.77; Rh -2.46 -0.42 -3.65; Rh -2.46 -0.47 3.66; Rh 3.29 -3.05 0.01; Rh 1.36 -3.87 -1.85; Rh 1.36 -3.92 1.86; Rh -0.55 1.23 4.45; Rh -0.55 1.28 -4.44; Rh -4.33 0.39 1.86; Rh -4.34 0.43 -1.85; Rh 3.27 -2.14 -2.76; Rh 3.27 -2.19 2.78; Rh -0.55 3.79 3.65; Rh -0.55 3.84 -3.63; Rh -4.36 2.91 1.20; Rh -4.35 2.95 -1.19; Rh -0.54 -1.28 -5.29; Rh -0.54 -1.33 5.30; Rh 1.35 -2.98 -4.43; Rh 1.35 -3.03 4.44; Rh -2.45 4.63 1.84; Rh -4.35 -2.13 -2.76; Rh -2.45 4.67 -1.83; Rh -4.35 -2.18 2.77; Rh 3.25 1.23 4.44; Rh 3.25 1.28 -4.43; Rh -2.44 -2.98 -4.43; Rh -2.45 -3.03 4.44; Rh 1.35 2.93 5.32; Rh 1.35 2.98 -5.30; Rh 1.35 0.43 -6.17; Rh 1.35 0.37 6.19; Rh 3.25 -1.27 -5.30; Rh -4.35 1.23 4.46; Rh -4.35 1.28 -4.45; Rh 3.25 -1.32 5.31; Rh -2.45 2.93 5.32; Rh 3.30 -5.53 -1.21; Rh -2.45 2.98 -5.31; Rh 3.31 -5.57 1.22; Rh -2.44 0.43 -6.19; Rh -2.44 0.37 6.20; Rh 3.26 -4.66 -3.64; Rh 3.26 -4.71 3.65; Rh -4.35 3.79 3.64; Rh -4.35 3.84 -3.63; Rh -4.35 -1.27 -5.30; Rh -4.34 5.48 0.01; Rh -4.35 -1.32 5.31; Rh -0.55 -3.82 -6.18; Rh -0.55 2.07 6.99; Rh -0.55 2.12 -6.98; Rh -0.55 -3.88 6.19; Rh 1.35 -2.13 -6.96; Rh 1.35 -2.19 6.97; Rh -2.44 -2.13 -6.96; Rh -2.45 -2.19 6.97; Rh -0.55 -0.44 -7.84; Rh -0.55 -0.49 7.85; Rh 3.25 -3.82 -6.18; Rh 3.25 2.06 6.97; Rh 3.25 2.11 -6.97; Rh 3.25 -3.88 6.19; Rh -4.35 2.06 6.98; Rh -4.35 2.12 -6.97; Rh 3.25 -0.44 -7.84; Rh 3.25 -0.49 7.85; Rh -4.35 4.63 6.19; Rh -4.35 4.68 -6.17; Rh 1.35 1.27 -8.71; Rh 1.35 1.21 8.72; Rh -4.35 -0.44 -7.84; Rh -4.35 -0.49 7.85; Rh -2.45 3.76 7.86; Rh -2.45 3.81 -7.84; Rh -2.45 1.27 -8.71; Rh -2.45 1.21 8.72; Rh -0.55 -2.98 -8.71; Rh 1.35 -4.68 -7.84; Rh -0.55 -3.04 8.72; Rh 1.35 -4.74 7.86; Rh 1.35 -1.30 -9.50; Rh 1.35 -1.35 9.51; Rh 3.25 -2.98 -8.71; Rh 3.25 -3.04 8.72; Rh -2.45 -1.30 -9.50; Rh -2.45 -1.35 9.51; Rh -0.55 2.90 9.52; Rh -0.55 2.96 -9.51; Rh -0.55 0.43 -10.39; Rh -0.55 0.37 10.40; Rh -4.35 2.90 9.52; Rh -4.35 2.95 -9.51; Rh 3.25 0.43 -10.39; Rh 3.25 0.37 10.40; Rh 1.35 -3.82 -10.39; Rh -4.35 5.46 8.72; Rh 1.35 -3.87 10.40; Rh -4.35 5.52 -8.71; Rh -4.35 0.43 -10.39; Rh -4.35 0.37 10.40; Rh 3.25 -5.55 -9.51; Rh -0.55 -2.12 -11.29; Rh 3.25 -5.60 9.51; Rh -0.55 -2.18 11.30; Rh 1.35 2.13 -11.29; Rh 1.35 2.07 11.30; Rh -2.45 4.62 10.40; Rh -2.45 4.68 -10.39; Rh -2.45 2.13 -11.29; Rh -2.45 2.07 11.30; Rh 3.25 -2.12 -11.29; Rh 3.25 -2.18 11.30; Rh 1.35 -0.39 -11.93; Rh 1.35 -0.46 11.95; Rh -2.45 -0.39 -11.93; Rh -2.45 -0.46 11.95; Rh -4.35 -2.12 -11.29; Rh -4.35 -2.18 11.30; Rh -0.55 3.79 11.95; Rh -0.55 3.86 -11.93; Rh -0.55 1.27 -13.11; Rh 3.25 -4.64 -11.93; Rh 3.25 -4.71 11.95; Rh -4.35 3.79 11.95; Rh -4.35 3.86 -11.93; Rh 1.35 -2.98 -13.11; Rh 3.25 1.27 -13.11; Rh -2.45 -2.98 -13.11; Rh -4.35 1.27 -13.11"}, "run_times": ["relaxations with the learned potential PET-MAD, which propose the guest's sites, 3 runs (108 to 150 atoms): 100 to 351 s each on 16 vCPUs (AMD EPYC).", "r²SCAN relaxation, 3 runs (108 to 109 atoms): 225 to 236 s each on 8 vCPUs (AMD EPYC, Intel Xeon).", "r²SCAN single point, with a search for lower electronic states, in the DFT code, 3 runs (108 to 151 atoms): 41 to 453 s each on one H100.", "r²SCAN single point, with a search for lower electronic states, in the DFT code, 8 runs (108 to 151 atoms): 43 to 302 s each on one H200.", "PBEsol stresses of the perfect crystal, for its lattice, in the DFT code (1 atoms): 6 s on 16 vCPUs (AMD EPYC).", "PBEsol single point, with a search for lower electronic states, in the DFT code, 4 runs (108 to 151 atoms): 21 to 34 s each on one H200.", "RPBE stresses of the perfect crystal, for its lattice, in the DFT code (1 atoms): 5 s on 16 vCPUs (AMD EPYC).", "RPBE single point, with a search for lower electronic states, in the DFT code, 2 runs (108 to 150 atoms): 32 to 34 s each on one H100.", "RPBE single point, with a search for lower electronic states, in the DFT code, 3 runs (108 to 151 atoms): 23 to 50 s each on one H200.", "r²SCAN relaxation, 4 runs (150 to 151 atoms): 12 to 20 s each on one H200.", "r²SCAN relaxation, 10 runs (149 to 151 atoms): 15 to 60 s each on one H100.", "r²SCAN relaxation, 3 runs (151 atoms): 1,540 to 4,373 s each on 32 vCPUs (AMD EPYC, Intel Xeon).", "r²SCAN single point, with a search for lower electronic states, in the DFT code, in which at least one calculation stopped for want of memory, 2 runs: 450 to 536 s each on 32 vCPUs (AMD EPYC 9755).", "r²SCAN single point, with a search for lower electronic states, in the DFT code (150 atoms): 3,319 s on 60 vCPUs (AMD EPYC).", "PBEsol single point, with a search for lower electronic states, in the DFT code, 2 runs (150 to 151 atoms): 1,097 to 2,366 s each on 32 vCPUs (AMD EPYC, Intel Xeon).", "PBEsol single point, with a search for lower electronic states, in the DFT code (150 atoms): 60 s on one H100.", "RPBE single point, with a search for lower electronic states, in the DFT code, 2 runs (150 to 151 atoms): 916 to 1,432 s each on 32 vCPUs (AMD EPYC)."]}